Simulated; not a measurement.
{"material": "amorphous Al₅₀Ta₃₀Si₂₀ oxide", "family": "silicate, aluminate and oxynitride glasses", "design": {"Al": 50, "Mg": 0, "Sr": 0, "La": 0, "Y": 0, "Sc": 0, "Ta": 30, "Ti": 0, "nitrogen": 0}, "nominal_atomic_percent": {"Al": 17.24, "Ta": 10.35, "Si": 6.9, "O": 65.52}, "method": "One small cell of this glass, which a learned potential quenched from the melt. r²SCAN in the DFT code relaxed the atoms without spin, in a cell whose volume the potential had set, and HSE06 was run on the result. A gap lies between a cell's highest filled and lowest empty levels at Γ, so tail and defect states count. The formation energy is from the elements' crystals and O₂ and N₂ molecules, with no correction. The quench is many orders of magnitude faster than any real melt's, and the glass has no hydrogen or pores, so a deposited film may be denser or lighter. This composition may crystallise or unmix when it is really melted.", "check_against_measurements": "None of these values has been checked against measurements.", "atoms_in_the_cell": {"Al": 13, "O": 52, "Si": 5, "Ta": 9}, "shows_crystalline_order": false, "formation_energy_ev_per_atom": -3.025, "r2scan_gap_ev": 4.011, "hse06_gap_ev": 5.151, "relaxation": {"converged": true, "steps": 6, "energy_change_ev": -0.164, "largest_force_left_ev_per_angstrom": 0.042}, "structure_from_the_learned_potential": {"cubic_cell_side_angstrom": 10.288, "positions_angstrom": {"Al": [[6.415, 4.509, 8.459], [3.21, 1.813, 4.448], [9.83, 9.412, 9.066], [2.451, 2.091, 7.485], [2.602, 9.275, 8.523], [5.164, 1.682, 7.958], [5.066, 7.375, 8.378], [5.144, 4.088, 3.833], [9.475, 6.564, 0.074], [8.676, 6.598, 7.655], [3.528, 4.716, 8.328], [2.964, 2.291, 1.911], [1.459, 8.54, 1.076]], "O": [[6.793, 8.676, 4.602], [9.289, 8.485, 5.35], [2.754, 5.245, 9.799], [9.727, 1.239, 2.537], [1.859, 6.841, 4.506], [3.796, 8.235, 9.409], [5.048, 8.473, 7.047], [3.85, 3.038, 3.27], [6.393, 4.722, 2.706], [5.976, 3.137, 4.991], [1.246, 9.286, 9.718], [3.886, 3.003, 8.119], [2.617, 5.359, 6.98], [6.454, 2.998, 7.614], [4.084, 1.438, 0.99], [0.664, 6.999, 0.874], [9.909, 10.011, 7.429], [1.746, 3.162, 1.061], [10.152, 5.984, 6.941], [5.942, 0.826, 6.56], [2.408, 2.343, 5.813], [8.915, 2.475, 9.647], [5.823, 7.218, 10.014], [2.728, 5.575, 2.24], [0.085, 4.915, 2.498], [5.071, 5.629, 8.023], [6.761, 1.214, 1.465], [4.464, 5.605, 4.349], [2.05, 1.312, 3.121], [1.09, 2.888, 8.257], [3.104, 8.157, 1.583], [7.494, 7.017, 6.499], [9.004, 10.268, 0.049], [9.166, 7.691, 9.005], [10.234, 5.045, 9.828], [5.345, 9.43, 1.04], [3.156, 0.541, 7.975], [8.136, 6.197, 1.144], [4.363, 0.55, 4.576], [0.822, 9.352, 2.428], [5.042, 6.937, 1.914], [5.966, 4.355, 10.157], [8.458, 3.446, 4.458], [0.465, 0.225, 4.835], [2.019, 8.166, 7.269], [5.755, 0.883, 9.355], [8.378, 3.406, 1.639], [8.323, 0.753, 5.553], [8.905, 3.171, 6.896], [8.043, 5.184, 8.497], [8.247, 6.401, 3.981], [4.1, 8.358, 4.444]], "Si": [[7.939, 7.587, 5.042], [9.57, 10.033, 5.852], [0.666, 0.42, 3.233], [4.545, 8.094, 0.694], [5.443, 0.701, 0.615]], "Ta": [[3.522, 6.887, 3.437], [7.418, 2.403, 5.912], [5.31, 9.505, 5.479], [8.557, 1.541, 1.061], [9.712, 3.651, 8.507], [1.524, 6.65, 6.343], [8.62, 4.65, 3.069], [6.325, 5.714, 1.06], [1.52, 5.007, 0.959]]}}, "structure_relaxed_by_dft": {"cubic_cell_side_angstrom": 10.288, "positions_angstrom": {"Al": [[6.445, 4.556, 8.455], [3.184, 1.769, 4.455], [9.834, 9.433, 9.059], [2.458, 2.06, 7.498], [2.602, 9.255, 8.525], [5.213, 1.711, 7.967], [5.051, 7.388, 8.392], [5.124, 4.064, 3.82], [9.494, 6.537, 0.05], [8.692, 6.622, 7.638], [3.544, 4.705, 8.314], [2.947, 2.27, 1.907], [1.445, 8.532, 1.074]], "O": [[6.806, 8.746, 4.615], [9.277, 8.506, 5.337], [2.77, 5.214, 9.787], [9.673, 1.223, 2.554], [1.846, 6.818, 4.492], [3.782, 8.212, 9.424], [5.052, 8.529, 7.094], [3.828, 3.002, 3.276], [6.347, 4.705, 2.675], [5.967, 3.112, 4.976], [1.245, 9.282, 9.716], [3.893, 2.986, 8.119], [2.615, 5.335, 6.962], [6.468, 3.034, 7.618], [4.073, 1.426, 0.977], [0.674, 6.982, 0.864], [9.904, 10.019, 7.411], [1.737, 3.149, 1.054], [10.161, 6.015, 6.91], [5.979, 0.852, 6.566], [2.417, 2.32, 5.829], [8.867, 2.476, 9.622], [5.816, 7.205, 10.024], [2.752, 5.55, 2.23], [0.093, 4.888, 2.529], [5.074, 5.641, 8.003], [6.755, 1.198, 1.49], [4.444, 5.59, 4.334], [2.031, 1.28, 3.107], [1.073, 2.838, 8.272], [3.097, 8.177, 1.592], [7.495, 7.054, 6.502], [9.029, 0.024, 0.046], [9.184, 7.698, 9.006], [10.245, 5.005, 9.832], [5.345, 9.425, 1.023], [3.146, 0.514, 7.976], [8.16, 6.2, 1.153], [4.37, 0.524, 4.563], [0.776, 9.346, 2.413], [5.047, 6.942, 1.941], [5.978, 4.408, 10.155], [8.457, 3.481, 4.456], [0.479, 0.219, 4.831], [2.008, 8.158, 7.256], [5.788, 0.909, 9.366], [8.363, 3.418, 1.64], [8.339, 0.785, 5.512], [8.892, 3.204, 6.891], [8.069, 5.22, 8.5], [8.202, 6.419, 3.989], [4.128, 8.3, 4.524]], "Si": [[7.928, 7.614, 5.038], [9.568, 10.047, 5.83], [0.633, 0.41, 3.225], [4.541, 8.077, 0.711], [5.443, 0.696, 0.616]], "Ta": [[3.507, 6.9, 3.467], [7.424, 2.419, 5.913], [5.323, 9.52, 5.502], [8.535, 1.564, 1.073], [9.719, 3.623, 8.514], [1.536, 6.643, 6.336], [8.643, 4.669, 3.064], [6.357, 5.732, 1.077], [1.558, 4.996, 0.956]]}}, "run_times": ["a learned potential's quench at 7 K/ps in LAMMPS, 4 melts to a run, 4 runs (398 to 400 atoms): 3,467 to 3,906 s each on 4 vCPUs (AMD EPYC).", "a learned potential's quench of 6 small cells in LAMMPS (81 atoms): 228 s on 4 vCPUs (AMD EPYC).", "r²SCAN relaxation, 6 runs (78 to 81 atoms): 26 to 47 s each on 16 vCPUs (AMD EPYC, Intel Xeon).", "r²SCAN single point, 6 runs (78 to 81 atoms): 5 to 17 s each on 16 vCPUs (AMD EPYC, Intel Xeon).", "HSE06 single point, 6 runs (78 to 81 atoms): 14 to 62 s each on 16 vCPUs (AMD EPYC, Intel Xeon)."]}